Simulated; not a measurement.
{"formula": "Cm2SeCl4", "space_group": "C2/c", "property": "Bader charges", "method": {"name": "r²SCAN+rVV10, with Bader's analysis of the density", "program": "our DFT code", "known_error": "In our tests on over 100 crystals, our DFT code's and VASP's mean charges of an element differed by 0.01 e in the median, and by about 0.3 e at most, in perchlorates, where our DFT code's match a calculation with all the electrons."}, "notes": ["A Bader charge is not an oxidation state: in a salt it's usually smaller, and in an alloy it also counts how the atoms share the space.", "Our own script averages the atoms' charges, and gives any maximum of the density on a bond between two like atoms of a non-metal or metalloid to those atoms.", "The values leave out spin–orbit coupling.", "The remaining notes are on the crystal's structure and ground state.", "Nearly all the compounds of Cm from which the hull is built are copies of like elements' compounds, so a missing competing phase is likelier than usual.", "The gap of a halide in r²SCAN+rVV10 is typically 25 to 35% too narrow, by our tests.", "With spin–orbit coupling a gap in r²SCAN+rVV10 is usually too narrow, so it needn't be nearer the real one than the gap without.", "r²SCAN+rVV10 can choose the wrong magnetic order, or give one to a crystal that really has none."], "structure": {"cell": {"a": 15.493, "b": 6.435, "c": 7.124, "beta": 97.36}, "sites": [["Cm", "8f", 0.1116, 0.2116, 0.0822], ["Se", "4e", 0, 0.9241, 0.25], ["Cl", "8f", 0.0892, 0.3993, 0.4208], ["Cl", "8f", 0.2218, 0.0739, 0.8245]], "relaxed_in": "r²SCAN+rVV10", "starting_structure": "a guess, made by putting other elements into another crystal's structure, with its cell estimated from like compounds, by learned potentials and a fit to DFT's volumes"}, "values": {"mean_charges_e": {"Cm": 1.99, "Se": -1.1, "Cl": -0.72}, "mean_basin_volumes_Å3": {"Cm": 19.0, "Se": 28.7, "Cl": 27.3}}, "ground_state": {"method": "r²SCAN+rVV10", "program": "our DFT code", "energy_above_hull_meV_per_atom": 19, "magnetic_order": "antiferromagnetic"}, "run_times": {"this_property": ["Our DFT code, r²SCAN+rVV10 single point with Bader charges (14 atoms, 120 k-points, spin-polarised): 50 s on 16 vCPUs (Intel Xeon)."]}}